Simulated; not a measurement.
{"formula": "PdIn6Ga2O8", "space_group": "Fm-3m", "property": "lattice thermal conductivity", "of": {"temperature_K": 300}, "method": {"name": "the phonons' Boltzmann equation with three-phonon, four-phonon and isotope scattering, and wave-like tunnelling between branches, on forces from r²SCAN", "program": "The DFT code, phono3py 4.13 and FourPhonon 1.3, with our own scripts for the force constants", "known_error": "In our test of r²SCAN near 300 K on 44 crystals that are bonded in three dimensions, it lay typically 13% above single crystals' measured values and 50% above polycrystals', and one in ten was off by a factor of 2."}, "notes": ["The conductivity is a mean over directions, for the perfect lattice as it is at 0 K, whether or not that survives to this temperature.", "The force constants were fitted to the forces in 38 randomly displaced supercells, with Born charges found by perturbation theory with r²SCAN.", "The strongest bonds set the cubic forces' share, which says little of a loosely held atom.", "The carriers' medians are weighted by the heat that each mode carries, and that of the free path needn't be the product of the other two. These medians follow whichever modes still carry the heat, so more scattering can raise them.", "Branches are counted from the lowest at each wavevector.", "The phonons' mesh has 343 wavevectors, and a listed mode's share of the heat is that of all its equivalent wavevectors together. The modes nearest Γ also stand for the longer waves that the mesh misses, so their shares, and those of the lowest frequencies, depend on the mesh.", "Tunnelling between branches is in the conductivity, and is left out of the shares of the heat and of the medians.", "The crystal is taken as perfectly ordered, and any mixing of its elements on one kind of site, as in a solid solution, would usually lower the conductivity, and greatly if their masses differ widely.", "Wavevectors q are in the reciprocal axes of the conventional cell.", "The remaining notes are on the crystal's structure and ground state.", "The gap of an oxide of Zn, Cd, In or tetravalent Sn in r²SCAN is often half the real one."], "values": {"conductivity_W_per_m_K": 12, "isotopically_pure_conductivity_W_per_m_K": 12, "conductivity_in_100_nm_grains_W_per_m_K": 5.4, "frequency_below_which_heat_is_carried_in_100_nm_grains_cm-1": {"50%": 71, "90%": 143}, "percent_of_heat_by_the_lowest_three_branches_in_100_nm_grains": 55, "lattice_thermal_diffusivity_mm2_per_s": 5.1, "isochoric_heat_capacity_MJ_per_m3_K": 2.35, "heat_carriers": {"median_free_path_nm": 100, "median_speed_km_per_s": 3.1, "median_lifetime_ps": 34, "percent_of_heat_capacity_that_carries_half_the_heat": 0.56}, "frequency_below_which_heat_is_carried_cm-1": {"50%": 54, "90%": 123}, "percent_of_heat_by_frequency_cm-1": {"0 to 40": 23, "40 to 60": 37, "60 to 80": 14, "80 to 100": 9, "100 to 120": 5, "120 to 140": 8, "over 140": 5}, "percent_of_heat_by_branch": {"1": 25, "2": 26, "3": 23, "4": 0, "5": 1, "6": 8, "7 to 51": 17}, "modes_that_carry_the_most_heat": [{"branch": 3, "at": "q = (2/7, 0, 0)", "equivalent_wavevectors": 6, "frequency_cm-1": 56, "speed_km_per_s": 5.7, "lifetime_ps": 81, "percent_of_heat": 11.1}, {"branch": 1, "at": "q = (1/7, 1/7, 1/7)", "equivalent_wavevectors": 8, "frequency_cm-1": 26, "speed_km_per_s": 3.1, "lifetime_ps": 150, "percent_of_heat": 8.8}, {"branch": 2, "at": "q = (1/7, 1/7, 1/7)", "equivalent_wavevectors": 8, "frequency_cm-1": 26, "speed_km_per_s": 3.1, "lifetime_ps": 150, "percent_of_heat": 8.8}, {"branch": 3, "at": "q = (1/7, 1/7, 1/7)", "equivalent_wavevectors": 8, "frequency_cm-1": 44, "speed_km_per_s": 5.2, "lifetime_ps": 50, "percent_of_heat": 8.1}, {"branch": 6, "at": "q = (3/7, 1/7, 1/7)", "equivalent_wavevectors": 24, "frequency_cm-1": 87, "speed_km_per_s": 5.0, "lifetime_ps": 17, "percent_of_heat": 5.4}, {"branch": 2, "at": "q = (3/7, 1/7, 1/7)", "equivalent_wavevectors": 24, "frequency_cm-1": 45, "speed_km_per_s": 3.0, "lifetime_ps": 34, "percent_of_heat": 3.9}, {"branch": 2, "at": "q = (2/7, 2/7, 0)", "equivalent_wavevectors": 12, "frequency_cm-1": 45, "speed_km_per_s": 3.0, "lifetime_ps": 59, "percent_of_heat": 3.8}, {"branch": 3, "at": "q = (2/7, 2/7, 0)", "equivalent_wavevectors": 12, "frequency_cm-1": 72, "speed_km_per_s": 5.0, "lifetime_ps": 21, "percent_of_heat": 3.7}], "heat_capacity_weighted_anharmonic_linewidth_percent_of_frequency": 2.1, "cubic_forces_at_classical_thermal_displacements_percent_of_harmonic": 16, "four_phonon_percent_of_heat_carrying_phonons_scattering": 6, "tunnelling_percent_of_conductivity": 4}, "structure": {"cell": {"a": 10.011}, "sites": [["Pd", "4a", 0, 0, 0], ["In", "24e", 0.2525, 0, 0], ["Ga", "8c", 0.25, 0.25, 0.25], ["O", "32f", 0.3587, 0.3587, 0.3587]], "relaxed_in": "r²SCAN", "starting_structure": "a guess, made by putting other elements into another crystal's structure, and relaxing or resizing it with learned potentials"}, "ground_state": {"method": "r²SCAN", "program": "dft", "energy_above_hull_meV_per_atom": 0, "magnetic_order": "none"}, "notes_on_the_results": {"notes": ["The conductivity would be 6% higher without four-phonon scattering, and unchanged in the relaxation-time approximation.", "Our own correction for the longest sound waves, which phono3py's mesh samples poorly, gives 19% of the conductivity.", "The grains' walls are taken to scatter every phonon. The conductivity in grains includes 0.33 W/(m K) of tunnelling, which was calculated again with the walls' scattering added to the modes' widths.", "Tunnelling isn't calculated again for the mean values without four-phonon scattering and with one isotope of each element, but is held at 0.42 W/(m K).", "By the fitted force constants, the lowest optical mode at Γ is 71 cm⁻¹, with 95% of its kinetic energy on In; and the lowest mode of the waves that double the cell, at L, is 69 cm⁻¹, moving the atoms mostly across the wavevector, with 82% of its kinetic energy on In. A mode can be low because its atoms are heavy, so these shares needn't show which atom is held most loosely.", "A separate calculation of its harmonic spectrum, by frozen waves, found no imaginary mode at its own wavevectors."]}, "run_times": {"this_property": ["Drawing of randomly displaced supercells: 1 s on 4 vCPUs (AMD EPYC).", "r²SCAN single point, 42 runs: from 10 s (51 atoms, 9 k-points) to 38 s (85 atoms, 12 k-points) on 16 vCPUs, summing to 14 min.", "r²SCAN DFPT permittivity and Born charges with their ground state (17 atoms, 5×5×5 k-mesh, further k-points of its own for the field's response): 42 s on 16 vCPUs (AMD EPYC).", "phono3py and FourPhonon, phonon Boltzmann transport with three-phonon scattering and randomly sampled four-phonon processes, after a fit of force constants to given forces (17 atoms, 343 three-phonon q-points): 34 s on 16 vCPUs (AMD EPYC).", "Together these used 4.1 vCPU-hours."]}}